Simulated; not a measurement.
{"series": "Wet etching by NH₂O⁻, with 3 further water molecules: Si–Si bonds of a centre with F in cages cut from silicon", "what_changes": "the site", "about": "These values are gathered from the members' own records, and the series may have further members that aren't given here. A pair of members is compared in the methods that have both. The methods disagree on it if two put it in opposite orders, each by more than any stated margin, and it's otherwise too close to tell if one is within that margin. Signs are counted likewise. A percentage is null where the mean size is within the margin. Agreement between methods doesn't show that they're right.", "quantities": [{"quantity": "the free-energy barrier at 25 °C, in kJ/mol, as the largest rise from the separate reactants, their complex or an intermediate", "methods_and_checks": ["Each cluster is a free molecule, whose name gives the bond that breaks after a dash, or as atoms 1 and 2 of its SMILES, and one step's rate isn't a film's etch rate. The functionals' values are def2-TZVPD single points by PySCF 2.15.1, in SMD water unless another continuum is named, on B3LYP-D4's structures, which a learned potential proposed, and with B3LYP-D4's vibrations. Any CCSD(T) is Psi4 1.11's DLPNO, with MP2's correction to the basis limit and ωB97M-V's solvation. The separate reactants are the cluster alone, and the etchant with its waters, each at 1 mol/L but for water, which is pure. Every method's barrier is along the path whose top is the lowest found by ωB97M-V, though it may start from a minimum beside that path, and every method's highest free energy is on that same path, which needn't be the lowest by the other methods. These calculations missed their check against measurements. ωB97M-V's barriers are 13 kJ/mol (17%) off on average for molecules in water, and order 49 of 53 clearly different pairs rightly, but its differences are about as far off as the measured ones are large. Against films' etch rates it's 27 kJ/mol (30%) off for Si, Ge and their compounds, and 44 (54%) too low for metals' oxides. It orders only 24 of 35 clear pairs of films rightly, and wrongly makes nitride faster than silica in dilute HF, and Ge slower than Si in H₂O₂."], "members": [{"member": "SiF–Si at a corner of a ten-atom cage cut from silicon and capped with H, as on a (111) face", "note": "Associative.", "ωB97M-V": 45.2, "PBE0-D3(BJ)": 57.5, "ωB97M-V in C-PCM": 49.6}, {"member": "SiF₂–Si on an edge of a ten-atom cage cut from silicon and capped with H, as on a (100) face", "note": "Associative. Its record lists a doubt.", "ωB97M-V": 32.8, "PBE0-D3(BJ)": 40.6, "r²SCAN-D4": 33.1, "LC-ωPBE-D3(BJ)": 37.9, "ωB97M-V in C-PCM": 42.4}]}, {"quantity": "the path's highest free energy above the separate reactants at 25 °C, in kJ/mol", "methods_and_checks": ["Each cluster is a free molecule, whose name gives the bond that breaks after a dash, or as atoms 1 and 2 of its SMILES, and one step's rate isn't a film's etch rate. The functionals' values are def2-TZVPD single points by PySCF 2.15.1, in SMD water unless another continuum is named, on B3LYP-D4's structures, which a learned potential proposed, and with B3LYP-D4's vibrations. Any CCSD(T) is Psi4 1.11's DLPNO, with MP2's correction to the basis limit and ωB97M-V's solvation. The separate reactants are the cluster alone, and the etchant with its waters, each at 1 mol/L but for water, which is pure. Every method's barrier is along the path whose top is the lowest found by ωB97M-V, though it may start from a minimum beside that path, and every method's highest free energy is on that same path, which needn't be the lowest by the other methods. These calculations missed their check against measurements. ωB97M-V's barriers are 13 kJ/mol (17%) off on average for molecules in water, and order 49 of 53 clearly different pairs rightly, but its differences are about as far off as the measured ones are large. Against films' etch rates it's 27 kJ/mol (30%) off for Si, Ge and their compounds, and 44 (54%) too low for metals' oxides. It orders only 24 of 35 clear pairs of films rightly, and wrongly makes nitride faster than silica in dilute HF, and Ge slower than Si in H₂O₂."], "members": [{"member": "SiF–Si at a corner of a ten-atom cage cut from silicon and capped with H, as on a (111) face", "ωB97M-V": 37.5, "PBE0-D3(BJ)": 52.1, "ωB97M-V in C-PCM": 49.6}, {"member": "SiF₂–Si on an edge of a ten-atom cage cut from silicon and capped with H, as on a (100) face", "ωB97M-V": 32.8, "PBE0-D3(BJ)": 40.6, "r²SCAN-D4": 33.1, "LC-ωPBE-D3(BJ)": 37.9, "ωB97M-V in C-PCM": 42.4}]}]}